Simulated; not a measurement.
{"reaction": "Rh(MeCp) + Si2H6 → Rh(MeCp)(SiH3)2", "what": "Oxidative addition in the gas: the metal inserts into the Si–SiH3 bond of Si2H6.", "abbreviations": {"MeCp": "methylcyclopentadienyl, C6H7"}, "about": "One reaction of two uncharged molecules in the gas. The first is a precursor for atomic layer or chemical vapour deposition, a fragment of one or the product of its earlier exchanges, and the other a co-reactant, etchant, by-product or radical that it may meet. Such reactions run where doses overlap, and are only analogues of those on a surface. The reaction was listed by rule, so the same pair may react faster in another way, and its molecules may never have been made. Each is taken as a monomer, though some, such as BH3 and many of Al's, dimerise. Formulas show which atoms are joined, and no multiple bonds.", "method": {"program": "PySCF 2.15.1, in Gaussian basis sets with density fitting. Elements beyond Kr have scalar-relativistic core potentials, and lighter ones no relativity.", "search": "The learned potential OrbMol-v2 searched each molecule's shapes, conformers and spins. It sought the path from random guesses with the bonds half made, and by drawing the free molecules together, and followed each saddle down on both sides. Isomers of one complex are taken to interconvert freely.", "structures": "The lowest few forms of each molecule and the lowest path's saddles were relaxed in ωB97X-D3(BJ), in def2-TZVP with def2-SVP on C and H. So were that path's intermediates, and the reactants' complex and the deepest one where the potential binds them by over 34 kJ/mol, in one whole spin. That functional also gave the harmonic vibrations (by finite differences), the dipoles, the Mayer bond orders and the Hirshfeld charges, whose free atoms are spherical, spin-restricted Hartree–Fock ones.", "energies": "Single points on those structures in def2-TZVPD, with no counterpoise correction. ωB97M-V is the main method, and each molecule has the spin that is lowest in it. Open shells are unrestricted, and so is a singlet saddle, pair's complex or molecule with a partly filled d shell, where ωB97X-D3(BJ) finds that lower. Those states were tested for stability only in that functional, from which the others start. The d⁰ molecules of Cr, Ru and Os were tested too, unless a doubt says otherwise, but are taken as open shells only where all four functionals prefer that by 8 kJ/mol or more, since exact exchange favours it. Other singlet molecules are restricted and untested. r²SCAN has no exact exchange, and usually puts barriers too low. Spin–orbit coupling is left out, but for the levels of free O, OH and halogen atoms, which are from separate first-order PBE0 runs in our DFT code.", "CCSD(T)": "On restricted Hartree–Fock orbitals with a frozen core, in def2-TZVPP, plus MP2's change on going to def2-QZVPP. It isn't extrapolated to a complete basis. Transition metals' outer s and p shells, and the d shells of Ga to Br and In to I, are correlated in these valence bases with no counterpoise correction, which overbinds their saddles and complexes (by up to 26 kJ/mol, or 39%, in a few tests in MP2).", "thermal_terms": "Ideal gases at 1 bar, of rigid rotors with unscaled harmonic vibrations, each in one conformer. The entropy of modes under about 100 cm⁻¹ is damped by Grimme's formula. All the methods share these terms.", "rates": "Transition-state theory from the free reactants over each saddle, with Eckart's tunnelling. That is in series with their meeting, as hard spheres 5 Å across, and with the products' parting, by detailed balance with such a meeting (or for a single product, with its falling apart at kT/h). They're forward rates, in the limit of high pressure, with any complex in a steady state. An error of 10 kJ/mol changes one eightfold at 300 °C. The shared entropies' error can be tenfold too, and isn't in the spread."}, "known_errors": ["Against measurements on small molecules, ωB97M-V missed three of our five marks. Its reaction enthalpies are off by 7 kJ/mol on average (8%) in 27 cases with no transition metal, which passed, and by 20 (24%) in 14 with one, which missed. Its 16 rates of abstraction are off threefold on average, which passed. Its 12 other rates are off twentyfold, and their changes between like cases by 106%, which missed. The worst are its only two of transition metals: Ti(NMe2)4 with NH3 is ten million times too slow, for no known reason, and Fe(CO)4 with H2, which changes spin, 20,000 times too fast. Its 20 activation energies are off by 7 kJ/mol (42%), which missed. In that order CCSD(T), which lacks that Ti case, is off by 6%, 16%, elevenfold, eightfold and 21%. Four more cases have no calculated rate. Nearly all the rates are of silanes and germanes, and none is of Mo, W, Ru, Rh or Ir, nor of an exchange between centres, a silylation, an addition to an oxo or a transfer of O.", "In 47 random cases with a rate, most of them small, a separate search from other random starts gave one over ten times higher in 1 (2%), by 300,000 times, and over ten times lower in 2.", "DFT refines only the potential's lowest saddle for a stage, unless that fails. "], "molecules": {"Rh(MeCp)": {"spin": "triplet", "other_spins_over_it_kJ_mol": {"singlet, as one determinant that mixes spins (⟨S²⟩ is 1.00 in ωB97M-V), so the pure spin's gap can be twice this": {"ωB97M-V": 26.9, "PW6B95-D3(BJ)": 24.5, "PBE0-D3(BJ)": 25.5, "r²SCAN-D4": 23.5}}, "charges_e": ["Rh +0.23"], "dipole_D": 1.52, "symmetry_number": 1}, "Si2H6": {"spin": "singlet", "reacting_bonds": ["Si–Si 2.33 Å, order 0.95"], "charges_e": ["Si +0.20"], "dipole_D": 0.0, "symmetry_number": 6}, "Rh(MeCp)(SiH3)2": {"spin": "singlet", "reacting_bonds": ["Rh–Si 2.31 Å, order 0.87", "Rh–Si 2.32 Å, order 0.86"], "charges_e": ["Rh +0.23"], "dipole_D": 4.29, "symmetry_number": 1}}, "the_parted_bond_in_the_product": "Si–Si 2.92 Å, order 0.20", "reaction_enthalpy_at_298_K_kJ_mol": {"ωB97M-V": -215.6, "PW6B95-D3(BJ)": -216.7, "PBE0-D3(BJ)": -223.5, "r²SCAN-D4": -255.0, "CCSD(T)": -242.4, "range": "39.4 kJ/mol, 17% of their mean size", "signs": "agree"}, "of_which_zero_point_kJ_mol": 8.9, "reaction_entropy_at_298_K_J_mol_K": -178.4, "ωB97M-V_reaction_free_energy_at_1_bar_kJ_mol": {"100 °C": -148.4, "200 °C": -129.9, "300 °C": -111.4, "400 °C": -93.0}, "paths": [{"whole_spin": "singlet", "tries": 288, "path": "None was found, which doesn't show that the reaction is slow."}, {"whole_spin": "triplet", "tries": 184, "path": "The lowest found. A lower one may exist.", "stages": [{"no_barrier": "On the potential the free reactants can fall together into an intermediate with both the old and the new bonds with no barrier. ωB97X-D3(BJ) single points at 25 places on that approach, from -10 to -155 kJ/mol over those molecules in their lowest spins, show none over 4 kJ/mol, though one between two of them wouldn't show, and that functional and basis tend to bind more than ωB97M-V does."}, {"saddle_between": "an intermediate with both the old and the new bonds and the product, by descents in DFT", "imaginary_mode_cm-1": "151i", "enthalpy_over_the_free_reactants_at_298_K_kJ_mol": {"ωB97M-V": -129.7, "PW6B95-D3(BJ)": -144.7, "PBE0-D3(BJ)": -153.5, "r²SCAN-D4": -181.5, "range": "51.8 kJ/mol, 34% of their mean size", "signs": "agree"}, "of_which_zero_point_kJ_mol": 2.6, "entropy_at_298_K_J_mol_K": -167.8, "parting": ["Si–Si 2.34 Å, order 0.87"], "forming": ["Rh–Si 2.68 Å, order 0.32", "Rh–Si 2.37 Å, order 0.59"], "other_bonds_between_the_two": ["Rh–H 1.73 Å, order 0.37"], "charge_on_the_first_reactants_atoms_e": 0.12, "spin_on_them": 1.76, "structure_Å": "Rh 0.00 0.00 0.00; C -1.07 3.25 0.07; H -1.53 3.23 -0.93; H -1.83 2.99 0.81; H -0.75 4.29 0.27; C 0.11 2.33 0.14; C 0.93 1.90 -0.96; H 0.77 2.18 -2.00; C 2.01 1.13 -0.45; H 2.80 0.67 -1.03; C 1.83 1.01 0.96; H 2.50 0.48 1.65; C 0.66 1.76 1.32; H 0.29 1.91 2.34; Si -2.59 -0.04 -0.66; H -2.99 1.17 -1.43; H -2.16 0.39 0.71; H -3.79 -0.89 -0.42; Si -0.95 -1.31 -1.74; H -1.35 -2.74 -1.73; H 0.45 -1.41 -0.90; H -0.64 -0.91 -3.13"}], "lowest_complexes_found": [{"what": "an intermediate with both the old and the new bonds", "enthalpy_over_the_free_reactants_at_298_K_kJ_mol": {"ωB97M-V": -126.9, "PW6B95-D3(BJ)": -142.1, "PBE0-D3(BJ)": -153.0, "r²SCAN-D4": -181.6, "range": "54.7 kJ/mol, 36% of their mean size", "signs": "agree"}, "entropy_at_298_K_J_mol_K": -158.9, "parting": ["Si–Si 2.30 Å, order 0.92"], "forming": ["Rh–Si 2.49 Å, order 0.48", "Rh–Si 2.50 Å, order 0.46"], "other_bonds_between_the_two": ["Rh–H 1.82 Å, order 0.30", "Rh–H 1.85 Å, order 0.28"], "charge_on_the_first_reactants_atoms_e": 0.12, "spin_on_them": 1.81}]}], "rates": {"whole_spin": "triplet", "caution": "Some of these results are doubtful; see the notes after them.", "°C": [100, 200, 300, 400], "log10_rate_constant_cm3_per_molecule_and_s": {"ωB97M-V": [-9.5, -9.4, -9.4, -9.4], "PW6B95-D3(BJ)": [-9.5, -9.4, -9.4, -9.4], "PBE0-D3(BJ)": [-9.5, -9.4, -9.4, -9.4], "r²SCAN-D4": [-9.5, -9.4, -9.4, -9.4], "range": [0.0, 0.0, 0.0, 0.0]}, "ωB97M-V_log10_chance_per_collision": [0.0, 0.0, 0.0, 0.0], "ωB97M-V_limited_at_300_°C_by": "the reactants' meeting, so this is only a ceiling, and the need to line up can make the real rate far lower", "ωB97M-V_tunnelling_factor_at_the_highest_saddle": [1.0, 1.0, 1.0, 1.0], "notes_on_the_results": {"caution": ["The singlet path has no rate, and may lie lower."]}}, "doubts": ["A single product has to lose its energy in collisions, so at a reactor's low pressure the rate can be far lower, or the product may fall apart in another way.", "Some of these results are doubtful; see the notes after them."], "notes_on_the_results": {"doubts": ["In ωB97X-D3(BJ) Rh(MeCp)(SiH3)2 has a singlet form at least 37 kJ/mol lower, in which one Si–H bond has parted, so it may not last.", "The rate is the triplet path's, which the products in their lowest spins can reach only by a change of spin. That crossing wasn't calculated, and can make it far slower, unless they can first form in that spin at little cost.", "Its highest saddle lies below the free reactants in electronic energy, where transition-state theory overstates the rate.", "The singlet path has no rate, and may lie lower."]}, "run_times": ["search over shapes, conformers and spins, with the learned potential OrbMol-v2, 3 runs (8 to 22 atoms): 16 to 231 s each on 4 vCPUs (AMD EPYC, Intel Xeon).", "ωB97X-D3(BJ) relaxations and vibrations, and single points in four functionals, in PySCF (14 atoms): 1,414 s on 8 vCPUs (AMD EPYC).", "ωB97X-D3(BJ) relaxations and vibrations, and single points in four functionals, in PySCF (8 atoms): 60 s on 4 vCPUs (AMD EPYC).", "ωB97X-D3(BJ) relaxations and vibrations, and single points in four functionals, in PySCF, 2 runs (22 atoms): 995 to 2,365 s each on 16 vCPUs (AMD EPYC).", "search for a reaction's path, with the learned potential OrbMol-v2, 4 runs (22 atoms): 1,074 to 1,433 s each on 16 vCPUs (AMD EPYC).", "ωB97X-D3(BJ) single points along a path, in PySCF (22 atoms): 3,576 s on 8 vCPUs (Intel Xeon).", "ωB97X-D3(BJ) saddle search and vibrations, and single points in four functionals, in PySCF (22 atoms): 8,156 s on 8 vCPUs (AMD EPYC).", "ωB97X-D3(BJ) relaxation of a complex, its vibrations, and single points in four functionals, in PySCF (22 atoms): 2,853 s on 8 vCPUs (AMD EPYC).", "CCSD(T) in a triple-zeta basis, and MP2 in that and a quadruple-zeta one, in PySCF, 2 runs (14 to 22 atoms): 9,643 to 11,162 s each on 32 vCPUs (AMD EPYC, Intel Xeon).", "CCSD(T) in a triple-zeta basis, and MP2 in that and a quadruple-zeta one, in PySCF (8 atoms): 59 s on 4 vCPUs (AMD EPYC)."]}